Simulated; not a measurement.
{"formula": "K3LaSi2O7", "space_group": "P6_3/mmc", "property": "effective masses", "method": {"name": "r²SCAN without spin–orbit coupling or phonons, as the bare bands' conductivity masses, averaged over each edge's carriers at 300 K", "program": "The DFT code and BoltzTraP2 26.3.1", "known_error": "In our tests against HSE06 with spin–orbit coupling, r²SCAN's mean masses were 8% off for the electrons of 12 semiconductors and 13% off for the holes of nine, which were mostly too light."}, "notes": ["A carrier's mass is the harmonic mean over directions.", "The distance to the next band is the least at one k-point, among the states within 0.1 eV of the edge.", "Values are capped at 50 mₑ. A heavier mass is only rough, and the interpolation's noise can make it far too light.", "The remaining notes are on the crystal's structure and ground state.", "The gap in r²SCAN is typically 20 to 30% too narrow, by our tests."], "structure": {"cell": {"a": 5.937, "c": 14.522}, "sites": [["K", "2b", 0, 0, 0.25], ["K", "4f", "1/3", "2/3", 0.5854], ["La", "2a", 0, 0, 0], ["Si", "4f", "1/3", "2/3", 0.1368], ["O", "2c", "1/3", "2/3", 0.25], ["O", "12k", 0.1837, 0.3674, 0.1009]], "relaxed_in": "r²SCAN", "starting_structure": "a guess, made by putting other elements into another crystal's structure, and relaxing or resizing it with learned potentials"}, "values": {"electron_mass_mₑ": 0.61, "electron_masses_by_direction_mₑ": {"in the ab plane": 0.63, "along c": 0.58}, "electron_density_of_states_mass_mₑ": 0.61, "effective_density_of_conduction_states_at_300_K_per_cm3": 1.2e+19, "conduction_bottom_at": "Γ", "distance_to_the_next_conduction_band_eV": 0.41, "hole_mass_mₑ": 2.6, "hole_masses_by_direction_mₑ": {"in the ab plane": 1.8, "along c": "over 50"}, "hole_density_of_states_mass_mₑ": 4.1, "effective_density_of_valence_states_at_300_K_per_cm3": 2.1e+20, "valence_top_at": "Γ", "distance_to_the_next_valence_band_eV": 0.0}, "ground_state": {"method": "r²SCAN", "program": "dft", "energy_above_hull_meV_per_atom": 4, "magnetic_order": "none"}, "notes_on_the_results": {"notes": ["Holes, whose edge lies at Γ: 1.76 mₑ in the ab plane and 300 along c, with a harmonic mean of 2.64. Their density-of-states mass, with all bands and valleys, is 4.15 mₑ. At the edge's own wavevector, the next band lies 0.01 eV lower. Among the states within 0.1 eV of the edge, that vertical distance falls to zero."]}, "run_times": {"this_property": ["r²SCAN single point with band energies, 6 runs (26 atoms, 32 k-points): from 8 s (bands at 16 k-points) to 29 s (bands at 320 k-points) on 16 vCPUs (AMD EPYC), summing to 96 s.", "BoltzTraP2, band interpolation and Boltzmann transport (26 atoms, 10 bands, 143 irreducible k-points): 9 s on 4 vCPUs (Intel Xeon).", "Together these used 26 vCPU-minutes."]}}